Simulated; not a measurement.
{"series": "Adsorption of ethyl compounds, EtX, on Ge(100)-(2×1), with one OH and one H on each dimer, and every OH on the same side of the row", "what_changes": "the head group X", "about": "These values are gathered from the members' own records, and the series may have further members that aren't given here. A pair of members is compared in the methods that have both. The methods disagree on it if two put it in opposite orders, each by more than any stated margin, and it's otherwise too close to tell if one is within that margin. Signs are counted likewise. A percentage is null where the mean size is within the margin. Agreement between methods doesn't show that they're right.", "quantities": [{"quantity": "adsorption energy, in eV", "methods_and_checks": ["Plane-wave PAW DFT, with one adsorbate in a periodic slab's cell. A learned potential proposed the poses, r²SCAN+rVV10 relaxed the best, and the other functionals took its lowest structure, which they relaxed again on metals and left as it was elsewhere, so another form may be lower in them. Each value is for the lowest structure found in which the adsorbate stays whole, counted from the clean slab and the free adsorbate, and is negative for binding. A member that reacted in every start, or in effect in its lowest structure, is missing. Reactions weren't searched for and no barrier was calculated, so a member with no remark on a lower product may be only metastable too. Members can also differ in their cell, as each one's coverage shows, and unlike surfaces in their slab's thickness and in how fully they're ended."], "members": [{"member": "C2H6", "note": "0.8 per nm²; no bond to the surface; its class is unchecked against measurements", "r²SCAN+rVV10": -0.24, "rev-vdW-DF2": -0.2, "RPBE-D3": -0.2, "HSE06-D3": -0.23, "ωB97M-V": -0.25}, {"member": "EtOH", "note": "0.8 per nm²; hydrogen-bonded; its class is unchecked against measurements", "r²SCAN+rVV10": -0.82, "rev-vdW-DF2": -0.78, "RPBE-D3": -0.7, "HSE06-D3": -0.8, "ωB97M-V": -0.78}, {"member": "EtSH", "note": "0.8 per nm²; hydrogen-bonded; its class is unchecked against measurements", "r²SCAN+rVV10": -0.61, "rev-vdW-DF2": -0.59, "RPBE-D3": -0.55, "HSE06-D3": -0.63, "ωB97M-V": -0.56}], "agreement": {"margin": 0.05, "all methods": {"on_each_member's_sign": {"agree": 3, "disagree": 0}, "on_each_pair's_order": {"agree": 3, "disagree": 0}}, "rev-vdW-DF2 against r²SCAN+rVV10": {"on_each_member's_sign": {"agree": 3, "disagree": 0}, "on_each_pair's_order": {"agree": 3, "disagree": 0}, "mean_difference": 0.0333, "mean_absolute_difference_as_percent_of_the_mean_size": 6.0, "mean_absolute_difference_in_changes_between_members_as_percent_of_their_mean_size": 3.4}, "RPBE-D3 against r²SCAN+rVV10": {"on_each_member's_sign": {"agree": 3, "disagree": 0}, "on_each_pair's_order": {"agree": 3, "disagree": 0}, "mean_difference": 0.0733, "mean_absolute_difference_as_percent_of_the_mean_size": 13.2, "mean_absolute_difference_in_changes_between_members_as_percent_of_their_mean_size": 13.8}, "HSE06-D3 against r²SCAN+rVV10": {"on_each_member's_sign": {"agree": 3, "disagree": 0}, "on_each_pair's_order": {"agree": 3, "disagree": 0}, "mean_difference": 0.00333, "mean_absolute_difference_as_percent_of_the_mean_size": 3.0, "mean_absolute_difference_in_changes_between_members_as_percent_of_their_mean_size": 6.9}, "ωB97M-V against r²SCAN+rVV10": {"on_each_member's_sign": {"agree": 3, "disagree": 0}, "on_each_pair's_order": {"agree": 3, "disagree": 0}, "mean_difference": 0.0267, "mean_absolute_difference_as_percent_of_the_mean_size": 6.0, "mean_absolute_difference_in_changes_between_members_as_percent_of_their_mean_size": 10.3}}}]}